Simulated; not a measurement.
{"material": "amorphous Ge₂₄Se₇₆", "family": "chalcogenide glasses", "design": {"Ge": 24, "As": 0, "Sb": 0, "Si": 0, "Ga": 0, "chalcogens": {"Se": 100}}, "nominal_atomic_percent": {"Ge": 24, "Se": 76.0}, "method": "One small cell of this glass, which a learned potential quenched from the melt. r²SCAN-D3 in the DFT code relaxed the atoms without spin, in a cell whose volume the potential had set, and HSE06 was run on the result. A gap lies between a cell's highest filled and lowest empty levels at Γ. The gap without tail states leaves about four orbitals per hundred atoms out of each band. The formation energy is from the elements' crystals, with no correction. The quench is many orders of magnitude faster than any real melt's, and the glass has no hydrogen or pores, so a deposited film may be denser or lighter. This composition may crystallise or unmix when it is really melted. In tests r²SCAN-D3 lowered the potential's resting cells by 20 to 75 meV/atom, so the potential's structures are approximate.", "check_against_measurements": "None of these values has been checked against measurements.", "atoms_in_the_cell": {"Ge": 19, "Se": 60}, "shows_crystalline_order": false, "formation_energy_ev_per_atom": -0.14, "r2scan_gap_ev": 1.511, "r2scan_gap_without_tail_states_ev": 1.9, "hse06_gap_ev": 2.139, "hse06_gap_without_tail_states_ev": 2.538, "relaxation": {"converged": true, "steps": 13, "energy_change_ev": -1.555, "largest_force_left_ev_per_angstrom": 0.041}, "structure_from_the_learned_potential": {"cubic_cell_side_angstrom": 13.749, "positions_angstrom": {"Ge": [[9.087, 12.569, 9.104], [13.208, 1.51, 5.204], [4.175, 5.677, 1.797], [4.891, 3.352, 13.671], [3.21, 10.196, 10.509], [3.832, 4.209, 10.172], [2.504, 8.106, 3.877], [5.707, 0.84, 2.333], [0.481, 8.479, 6.572], [11.111, 4.832, 13.163], [3.987, 1.852, 7.59], [2.279, 7.395, 9.488], [11.216, 6.888, 7.8], [11.327, 3.61, 6.476], [8.486, 9.441, 2.293], [6.607, 11.977, 11.41], [2.772, 0.937, 4.208], [10.165, 7.11, 1.181], [10.968, 3.963, 9.953]], "Se": [[7.418, 7.636, 5.186], [12.413, 5.808, 9.543], [8.628, 11.643, 1.361], [1.999, 10.328, 6.795], [8.037, 7.912, 0.526], [11.71, 7.137, 13.124], [11.395, 12.09, 9.561], [2.772, 4.3, 0.46], [3.717, 3.958, 6.568], [6.217, 4.475, 1.56], [4.936, 0.986, 0.079], [8.633, 0.82, 10.347], [2.057, 5.569, 10.996], [12.175, 9.062, 7.561], [10.603, 8.574, 2.992], [4.85, 13.437, 10.694], [2.688, 8.981, 1.684], [8.933, 13.001, 6.764], [4.847, 5.189, 8.229], [4.463, 8.342, 9.704], [8.958, 7.255, 8.495], [4.614, 7.824, 0.91], [11.157, 10.11, 10.79], [11.429, 10.823, 13.008], [11.7, 12.05, 4.438], [12.28, 12.57, 2.225], [3.714, 12.082, 9.123], [5.767, 3.972, 11.548], [13.04, 3.477, 12.79], [5.735, 10.465, 13.032], [3.729, 9.491, 5.419], [13.513, 12.931, 5.665], [8.307, 13.361, 12.365], [0.897, 2.175, 3.453], [0.163, 10.921, 1.823], [11.282, 5.844, 5.662], [9.675, 3.195, 8.127], [0.045, 10.752, 13.217], [10.186, 4.772, 1.605], [1.584, 6.554, 7.369], [2.719, 0.192, 6.467], [6.357, 1.605, 7.672], [10.978, 2.106, 4.667], [4.623, 2.353, 3.816], [2.873, 12.683, 2.912], [2.843, 2.12, 9.668], [7.597, 10.789, 9.625], [3.411, 10.862, 12.788], [8.54, 8.858, 6.845], [13.507, 2.884, 7.126], [6.598, 13.251, 6.661], [8.553, 12.871, 3.351], [8.043, 1.274, 2.512], [12.413, 2.291, 10.866], [9.365, 4.392, 11.628], [5.214, 12.372, 3.061], [1.038, 9.257, 10.286], [6.684, 9.44, 3.867], [3.388, 5.896, 4.009], [0.171, 8.136, 4.262]]}}, "structure_relaxed_by_dft": {"cubic_cell_side_angstrom": 13.749, "positions_angstrom": {"Ge": [[9.172, 12.739, 9.165], [12.998, 1.512, 5.58], [4.51, 5.561, 1.655], [4.827, 3.162, 13.566], [3.388, 10.083, 10.45], [3.674, 4.095, 10.136], [2.872, 7.901, 3.768], [5.385, 0.707, 2.294], [0.589, 8.395, 6.381], [11.315, 4.979, 13.39], [3.784, 1.834, 7.539], [2.378, 7.358, 9.475], [11.175, 7.001, 7.664], [11.15, 3.656, 6.642], [8.605, 9.419, 2.282], [6.704, 12.265, 11.548], [2.542, 0.846, 4.258], [10.488, 7.157, 1.451], [10.794, 4.216, 10.082]], "Se": [[7.163, 7.682, 5.135], [12.338, 5.929, 9.453], [8.942, 11.593, 1.393], [1.956, 10.332, 6.331], [8.476, 7.956, 0.44], [12.259, 7.153, 13.623], [11.502, 12.165, 9.281], [2.854, 4.24, 0.57], [3.296, 3.919, 6.558], [6.421, 4.195, 1.268], [4.595, 0.832, 0.053], [8.615, 0.985, 10.372], [2.162, 5.643, 11.099], [12.221, 9.081, 7.17], [10.559, 8.558, 3.342], [4.851, 13.455, 10.646], [2.833, 8.57, 1.48], [8.815, 13.272, 6.858], [4.757, 4.875, 8.12], [4.582, 8.245, 9.515], [8.994, 7.655, 8.407], [4.856, 7.676, 0.694], [11.433, 10.151, 10.47], [11.267, 10.82, 12.664], [11.671, 12.377, 4.311], [12.929, 12.594, 2.395], [4.161, 11.883, 9.074], [5.632, 3.68, 11.399], [13.103, 3.645, 12.588], [5.927, 10.57, 13.036], [3.825, 9.121, 5.612], [13.141, 12.934, 6.058], [8.33, 13.732, 12.473], [0.658, 2.195, 3.806], [13.604, 10.405, 1.615], [11.148, 5.786, 5.633], [9.415, 3.551, 8.283], [13.586, 11.148, 13.204], [10.403, 4.816, 1.843], [1.536, 6.523, 7.427], [2.706, 0.018, 6.501], [6.155, 1.81, 7.535], [10.798, 2.093, 4.901], [4.371, 2.245, 3.769], [2.536, 12.663, 2.872], [2.572, 2.073, 9.602], [7.826, 10.965, 9.917], [3.614, 10.741, 12.717], [8.405, 9.067, 6.682], [13.24, 2.919, 7.474], [6.502, 13.343, 6.675], [8.236, 12.784, 3.37], [7.724, 1.126, 2.529], [11.978, 2.356, 11.001], [9.445, 4.884, 11.912], [4.866, 12.289, 3.095], [1.165, 9.224, 10.264], [6.72, 9.487, 3.771], [4.127, 5.896, 3.954], [0.535, 7.633, 4.122]]}}, "run_times": ["a learned potential's quench at 0.5 K/ps in LAMMPS, 4 melts to a run, 4 runs (400 atoms): 5,751 to 5,779 s each on 4 vCPUs (AMD EPYC).", "a learned potential's quench of 6 small cells in LAMMPS (79 atoms): 156 s on 4 vCPUs (Intel Xeon).", "r²SCAN-D3 relaxation, 6 runs (79 to 80 atoms): 109 to 362 s each on 16 vCPUs (AMD EPYC, Intel Xeon).", "r²SCAN-D3 single point, 6 runs (79 to 80 atoms): 12 to 24 s each on 16 vCPUs (AMD EPYC, Intel Xeon).", "HSE06 single point, 6 runs (79 to 80 atoms): 32 to 70 s each on 16 vCPUs (AMD EPYC, Intel Xeon)."]}